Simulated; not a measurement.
{"formula": "Gd2Pd2O5", "space_group": "P4_2/m", "property": "Bader charges", "method": {"name": "r²SCAN, with Bader's analysis of the density", "program": "our DFT code", "known_error": "In our tests on over 100 crystals, our DFT code's and VASP's mean charges of an element differed by 0.01 e in the median, and by about 0.3 e at most, in perchlorates, where our DFT code's match a calculation with all the electrons."}, "notes": ["Sites are numbered by element in the order of the structure's list, and are given only where an element's atoms differ by 0.05 e or more.", "A Bader charge is not an oxidation state: in a salt it's usually smaller, and in an alloy it also counts how the atoms share the space.", "Our own script averages the atoms' charges, and gives any maximum of the density on a bond between two like atoms of a non-metal or metalloid to those atoms.", "The remaining notes are on the crystal's structure and ground state.", "The gap in r²SCAN is typically 20 to 30% too narrow, by our tests.", "r²SCAN can choose the wrong magnetic order, or give one to a crystal that really has none."], "structure": {"cell": {"a": 6.472, "c": 5.507}, "sites": [["Gd", "4j", 0.1046, 0.2583, 0], ["Pd", "4j", 0.4043, 0.6997, 0], ["O", "2e", 0, 0, 0.25], ["O", "8k", 0.1919, 0.6029, 0.2417]], "relaxed_in": "r²SCAN", "starting_structure": "a guess, made by putting other elements into another crystal's structure, and relaxing or resizing it with learned potentials"}, "values": {"mean_charges_e": {"Gd": 2.14, "Pd": 0.78, "O": -1.17}, "charges_of_unlike_sites_e": {"O1": -1.36, "O2": -1.12}, "mean_basin_volumes_Å3": {"Gd": 13.9, "Pd": 15.4, "O": 11.3}}, "ground_state": {"method": "r²SCAN", "program": "our DFT code", "energy_above_hull_meV_per_atom": 0, "magnetic_order": "antiferromagnetic"}, "run_times": {"this_property": ["Our DFT code, r²SCAN single point with Bader charges (18 atoms, 160 k-points, spin-polarised): 54 s on 16 vCPUs (Intel Xeon)."]}}